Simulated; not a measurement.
{"material": "F-43m CdS(110) on Fm-3m PbSe(100)", "family": "junctions of semiconductors and insulators", "design": {"substrate": "PbSe", "film": "CdS F-43m", "fit": 1}, "method": "One abrupt interface between two stoichiometric slabs in vacuum, at 0 K, with the film strained to the substrate. Indices are on the axes of each space group's standard setting. Each crystal was relaxed beforehand in r²SCAN+rVV10 in VASP. The learned potential PET-MAD ranked its faces and endings, and with D3 chose the arrangement, and but for magnetic metals and some other magnets set the film's thinning and inner displacements and each slab's far face, which DFT holds as they are. r²SCAN+rVV10 in our DFT code (PAW, 480 eV, dipole correction) relaxed up to 6 Å on each side of the interface, and the same atoms of each slab alone, for up to three pairs of endings. The values are those of the pair with the highest work of separation less the cost of its two cuts, which is the potential's less what the bare slabs gain in DFT. Band edges are those of the unstrained bulk crystals in HSE06, plus any spin–orbit shift, lined up by the atoms' potentials in each slab's middle, and followed to the interface along any field there. The spin–orbit shifts of PbSe are HSE06's own, on that build. They're how far the whole zone's edges move, against the mean potential, when the coupling is turned on. The spin–orbit shifts of CdS are from r²SCAN in VASP.", "check_against_measurements": {"summary": "The valence offsets were compared with published measurements on 103 pairs, whatever face was measured, and the conduction offsets on 40, many of them derived from measured gaps. They were 0.91 and 0.93 eV off (root mean square). Half of the valence offsets were within 0.38 eV, but 19 missed by over 1 eV, and the worst by 3.9 eV. Sorted afterwards, those with a face that is said to be made neutral by a partly filled plane, or with a warning of a field, did no better than predicting no change, and those with a gap of over 6 eV were about 1.2 eV off. The work and the dipole are unchecked. About a fifth of the library was added after this comparison: most of its magnets, ordered alloys and semimetals, every crystal of over 24 atoms, and those with Pr, Nd or a noble gas.", "properties": {"valence offset": {"bar": "missed, with a mean error in a change of 0.92 eV, against a bar of 0.35 and 1.76 for predicting no change", "least_change_taken_as_resolved": "0.95 eV"}, "conduction offset": {"bar": "missed, with a mean error in a change of 0.70 eV, against a bar of 0.35 and 1.42 for predicting no change", "least_change_taken_as_resolved": "0.95 eV"}}}, "known_limit": "Our DFT code often warns that a k-mesh, which is shifted off Γ, lacks the crystal's symmetry. For 107 bulk crystals with that warning, the HSE06 gaps were within 0.1 eV of VASP's. Its effect on the slabs is untested.", "warnings": ["Nothing tests how far the two crystals would react in time, or whether this interface could be grown. Other faces, endings or oxygen contents can give very different values."], "caution": "Some of these results are doubtful; see the notes after them.", "substrate": {"formula": "PbSe", "space_group": "Fm-3m", "lattice_lengths_A": [6.145, 6.145, 6.145], "face": "(100)", "cells_in_the_ending": 1, "outer_planes_before_relaxing": "PbSe, PbSe at 3.1 Å", "on_the_relaxed_bare_face": "each element's outermost atom lies at a depth of 0.0 Å for Se and 0.1 Å for Pb", "hse06_gap_eV": 0.15, "r2scan_rvv10_gap_without_spin_orbit_coupling_eV": 0.57, "spin_orbit_coupling_included": true, "bare_ionisation_energy_eV": 4.52, "bare_electron_affinity_eV": 4.36}, "film": {"formula": "CdS", "space_group": "F-43m", "lattice_lengths_A": [5.862, 5.862, 5.862], "face": "(110)", "cells_in_the_ending": 1, "outer_planes_before_relaxing": "CdS, CdS at 2.1 Å", "on_the_relaxed_bare_face": "each element's outermost atom lies at a depth of 0.0 Å for S and 0.7 Å for Cd", "note": "The lattice lengths are the unstrained crystal's, and the bare levels the strained film's.", "hse06_gap_eV": 2.11, "r2scan_rvv10_gap_without_spin_orbit_coupling_eV": 1.5, "spin_orbit_coupling_included": true, "bare_ionisation_energy_eV": 6.73, "bare_electron_affinity_eV": 4.62}, "fit": "3 cells of CdS(110) on 4 of PbSe(100), with [001] along [001], in 75.5 Å² and 130 atoms; the film is strained by +4.8% and −1.2% in the plane and −2.4% along its normal", "values": {"valence_offset_eV": -1.46, "conduction_offset_eV": 0.49, "work_of_separation_J_per_m2": 0.39, "shortest_distance_across_A": 2.86, "interface_dipole_eV": 0.75, "alignment": "straddling (type I), with the lower conduction edge in PbSe and the higher valence edge in PbSe"}, "standard_errors": {}, "definitions": {"valence_offset_eV": "The film's valence edge less the substrate's.", "conduction_offset_eV": "The film's conduction edge less the substrate's.", "work_of_separation_J_per_m2": "The energy to part the interface into two relaxed slabs, with the film still strained.", "shortest_distance_across_A": "The shortest distance between an atom of the substrate and one of the film.", "interface_dipole_eV": "How far joining raises the film's levels against the substrate's, from where a common vacuum level puts them."}, "search": ["the learned potential PET-MAD, with D3's dispersion, relaxed 32 placings, and has a work of separation of 0.42 J/m² for this one", "PbSe ends, before relaxing and in one cell of its face, in PbSe, PbSe at 3.1 Å", "CdS ends, before relaxing and in one cell of its face, in CdS, CdS at 2.1 Å"], "other_endings": [], "bonding": "shortest distance across 2.86 Å (Cd–Se, the film's atom first); contacts within 1.17 times their covalent radii and 0.7 Å of both atoms' shortest: Cd–Se 2.6 per nm² at 2.86 Å", "structure": {"cell_A": [[4.345, 4.345, 0.0], [-8.69, 8.69, 0.0], [0.0, 0.0, 57.6]], "symbols": "Pb Se Pb Se Pb Se Pb Se Pb Se Pb Se Pb Se Pb Se Pb Se Pb Se Pb Se Pb Se Pb Se Pb Se Pb Se Pb Se Pb Se Pb Se Pb Se Pb Se Pb Se Pb Se Pb Se Pb Se Pb Se Pb Se Pb Se Pb Se Pb Se Pb Se Pb Se Pb Se Cd S Cd S Cd S Cd S Cd S Cd S Cd S Cd S Cd S Cd S Cd S Cd S Cd S Cd S Cd S Cd S Cd S Cd S Cd S Cd S Cd S Cd S Cd S Cd S Cd S Cd S Cd S Cd S Cd S Cd S Cd S Cd S Cd S", "substrate_atoms": 64, "positions_from_the_learned_potential_A": [[-2.18, 6.52, 6.56], [-0.0, 8.68, 6.54], [-0.0, 8.69, 9.44], [-2.18, 6.51, 9.45], [-2.17, 6.52, 12.65], [-4.35, 4.35, 12.65], [-4.35, 4.35, 15.72], [-2.17, 6.52, 15.72], [-2.17, 6.52, 18.8], [-4.35, 4.35, 18.8], [-4.35, 4.35, 21.87], [-2.17, 6.52, 21.87], [-2.18, 6.46, 25.02], [-0.03, 8.69, 24.99], [-0.08, 8.65, 28.07], [-2.28, 6.36, 28.13], [-2.18, 10.86, 6.56], [-4.35, 8.68, 6.54], [-4.35, 8.69, 9.44], [-2.18, 10.86, 9.45], [-6.52, 6.52, 12.65], [-4.35, 8.69, 12.65], [-4.35, 8.69, 15.72], [-6.52, 6.52, 15.72], [-6.52, 6.52, 18.8], [-4.35, 8.69, 18.8], [-4.35, 8.69, 21.87], [-6.52, 6.52, 21.87], [-6.52, 6.54, 25.03], [-4.32, 8.73, 25.14], [-4.42, 8.61, 28.0], [-6.46, 6.6, 27.88], [2.17, 2.17, 6.56], [-4.35, 13.03, 6.54], [4.34, 4.34, 9.44], [2.17, 2.17, 9.45], [2.17, 2.17, 12.65], [0.0, 0.0, 12.65], [0.0, 0.0, 15.72], [2.17, 2.17, 15.72], [2.17, 2.17, 18.8], [0.0, 0.0, 18.8], [0.0, 0.0, 21.87], [2.17, 2.17, 21.87], [2.1, 2.18, 25.03], [4.34, 4.34, 24.98], [-4.39, 12.95, 28.07], [1.99, 2.09, 28.13], [2.17, 6.52, 6.56], [-0.0, 4.34, 6.54], [-0.0, 4.34, 9.44], [2.17, 6.51, 9.45], [-2.17, 2.17, 12.65], [0.0, 4.35, 12.65], [0.0, 4.35, 15.72], [-2.17, 2.17, 15.72], [-2.17, 2.17, 18.8], [0.0, 4.35, 18.8], [0.0, 4.35, 21.87], [-2.17, 2.17, 21.87], [-2.13, 2.23, 25.02], [0.04, 4.39, 24.94], [0.16, 4.52, 27.96], [-2.09, 2.27, 27.81], [-3.91, 9.22, 50.4], [-4.52, 11.51, 51.06], [-7.82, 8.21, 49.04], [-5.31, 7.83, 48.88], [-4.2, 8.94, 46.84], [-4.57, 11.46, 46.94], [-7.85, 8.19, 44.89], [-5.33, 7.82, 44.89], [-4.23, 8.91, 42.87], [-4.61, 11.44, 42.87], [-7.85, 8.19, 40.84], [-5.33, 7.82, 40.84], [-4.23, 8.91, 38.82], [-4.61, 11.44, 38.82], [-7.85, 8.19, 36.8], [-5.33, 7.82, 36.8], [-4.19, 8.93, 34.87], [-4.61, 11.44, 34.79], [-7.77, 8.26, 32.88], [-5.24, 7.87, 32.77], [-3.83, 9.26, 31.27], [-4.41, 11.6, 30.79], [1.88, 3.42, 50.4], [1.27, 5.71, 51.06], [-2.03, 2.42, 49.04], [0.49, 2.04, 48.88], [1.59, 3.15, 46.84], [1.22, 5.67, 46.94], [-2.06, 2.4, 44.89], [0.46, 2.02, 44.89], [1.56, 3.12, 42.87], [1.18, 5.64, 42.87], [-2.06, 2.4, 40.84], [0.46, 2.02, 40.84], [1.56, 3.12, 38.82], [1.18, 5.64, 38.82], [-2.06, 2.4, 36.8], [0.46, 2.02, 36.8], [1.54, 3.14, 34.79], [1.22, 5.66, 34.75], [-2.12, 2.29, 32.6], [0.43, 2.02, 32.74], [1.78, 3.0, 30.88], [1.01, 5.41, 30.76], [-1.02, 6.32, 50.4], [-1.62, 8.61, 51.06], [-4.93, 5.32, 49.04], [-2.41, 4.93, 48.88], [-1.3, 6.04, 46.84], [-1.68, 8.57, 46.94], [-4.96, 5.29, 44.89], [-2.44, 4.92, 44.89], [-1.34, 6.02, 42.87], [-1.71, 8.54, 42.87], [-4.96, 5.29, 40.84], [-2.44, 4.92, 40.84], [-1.34, 6.02, 38.82], [-1.71, 8.54, 38.82], [-4.96, 5.29, 36.8], [-2.44, 4.92, 36.8], [-1.3, 5.98, 34.79], [-1.69, 8.52, 34.79], [-4.85, 5.33, 32.88], [-2.39, 4.85, 32.75], [-1.39, 6.16, 30.88], [-1.49, 8.66, 30.79]], "relaxed_positions_A": [[-2.18, 6.52, 6.56], [-0.0, 8.68, 6.54], [-0.0, 8.69, 9.44], [-2.18, 6.51, 9.45], [-2.17, 6.52, 12.65], [-4.35, 4.35, 12.65], [-4.35, 4.35, 15.72], [-2.17, 6.52, 15.72], [-2.17, 6.52, 18.8], [-4.35, 4.35, 18.8], [-4.35, 4.35, 21.87], [-2.17, 6.52, 21.87], [-2.17, 6.48, 24.96], [-0.04, 8.68, 24.99], [-0.09, 8.65, 28.04], [-2.27, 6.39, 28.13], [-2.18, 10.86, 6.56], [-4.35, 8.68, 6.54], [-4.35, 8.69, 9.44], [-2.18, 10.86, 9.45], [-6.52, 6.52, 12.65], [-4.35, 8.69, 12.65], [-4.35, 8.69, 15.72], [-6.52, 6.52, 15.72], [-6.52, 6.52, 18.8], [-4.35, 8.69, 18.8], [-4.35, 8.69, 21.87], [-6.52, 6.52, 21.87], [-6.53, 6.52, 25.03], [-4.34, 8.71, 25.1], [-4.43, 8.62, 27.97], [-6.49, 6.57, 27.9], [2.17, 2.17, 6.56], [-4.35, 13.03, 6.54], [4.34, 4.34, 9.44], [2.17, 2.17, 9.45], [2.17, 2.17, 12.65], [0.0, 0.0, 12.65], [0.0, 0.0, 15.72], [2.17, 2.17, 15.72], [2.17, 2.17, 18.8], [0.0, 0.0, 18.8], [0.0, 0.0, 21.87], [2.17, 2.17, 21.87], [2.12, 2.18, 24.97], [4.32, 4.32, 24.98], [-4.4, 12.96, 28.04], [2.02, 2.11, 28.13], [2.17, 6.52, 6.56], [-0.0, 4.34, 6.54], [-0.0, 4.34, 9.44], [2.17, 6.51, 9.45], [-2.17, 2.17, 12.65], [0.0, 4.35, 12.65], [0.0, 4.35, 15.72], [-2.17, 2.17, 15.72], [-2.17, 2.17, 18.8], [0.0, 4.35, 18.8], [0.0, 4.35, 21.87], [-2.17, 2.17, 21.87], [-2.12, 2.23, 25.01], [0.04, 4.39, 24.94], [0.13, 4.49, 27.91], [-2.1, 2.26, 27.84], [-3.88, 9.22, 50.42], [-4.48, 11.51, 51.07], [-7.79, 8.22, 49.05], [-5.27, 7.83, 48.89], [-4.16, 8.94, 46.86], [-4.54, 11.47, 46.95], [-7.82, 8.19, 44.9], [-5.3, 7.82, 44.9], [-4.2, 8.92, 42.88], [-4.57, 11.44, 42.88], [-7.82, 8.19, 40.86], [-5.3, 7.82, 40.86], [-4.2, 8.92, 38.84], [-4.57, 11.44, 38.83], [-7.82, 8.19, 36.81], [-5.3, 7.82, 36.81], [-4.17, 8.94, 34.86], [-4.6, 11.44, 34.82], [-7.76, 8.26, 32.88], [-5.23, 7.87, 32.79], [-3.82, 9.27, 31.28], [-4.42, 11.6, 30.81], [1.92, 3.42, 50.42], [1.31, 5.71, 51.07], [-1.99, 2.42, 49.05], [0.52, 2.04, 48.89], [1.63, 3.15, 46.86], [1.25, 5.67, 46.95], [-2.03, 2.4, 44.9], [0.5, 2.03, 44.9], [1.6, 3.12, 42.88], [1.22, 5.65, 42.88], [-2.03, 2.4, 40.86], [0.5, 2.03, 40.86], [1.6, 3.12, 38.84], [1.22, 5.65, 38.83], [-2.03, 2.4, 36.81], [0.5, 2.03, 36.81], [1.55, 3.15, 34.77], [1.24, 5.67, 34.77], [-2.11, 2.29, 32.6], [0.44, 2.02, 32.75], [1.77, 3.0, 30.84], [1.0, 5.4, 30.78], [-0.98, 6.32, 50.42], [-1.59, 8.61, 51.07], [-4.89, 5.32, 49.05], [-2.37, 4.94, 48.89], [-1.27, 6.05, 46.86], [-1.64, 8.57, 46.95], [-4.92, 5.3, 44.9], [-2.4, 4.92, 44.9], [-1.3, 6.02, 42.88], [-1.68, 8.54, 42.88], [-4.92, 5.3, 40.86], [-2.4, 4.92, 40.86], [-1.3, 6.02, 38.84], [-1.68, 8.54, 38.83], [-4.92, 5.3, 36.81], [-2.4, 4.92, 36.81], [-1.28, 5.97, 34.77], [-1.67, 8.52, 34.81], [-4.85, 5.33, 32.88], [-2.39, 4.85, 32.76], [-1.4, 6.16, 30.84], [-1.49, 8.66, 30.8]], "largest_force_eV_per_A": 0.038}, "notes_on_the_results": {"warnings": ["Spin–orbit coupling may close or invert PbSe's gap, so its edges may be out by a few tenths of an eV.", "The comparison with measurements had no search of the whole zone, and took every spin–orbit shift from r²SCAN, so it doesn't test how the edges of PbSe are found here."]}, "run_times": ["structure search with the learned potential PET-MAD and D3 (130 atoms): 116 s on 16 vCPUs (Intel Xeon).", "r²SCAN+rVV10 potentials and edges of a bulk crystal in our DFT code, 2 runs (2 atoms): 4 to 13 s each on 16 vCPUs (AMD EPYC, Intel Xeon).", "HSE06 band edges of a bulk crystal in our DFT code, 2 runs (2 atoms): 6 to 7 s each on 16 vCPUs (AMD EPYC, Intel Xeon).", "r²SCAN+rVV10 relaxation of a slab in our DFT code, 3 runs (64 to 130 atoms): 44 to 667 s each on 16 vCPUs (AMD EPYC).", "r²SCAN+rVV10 single point of a slab in our DFT code, 3 runs (64 to 130 atoms): 26 to 329 s each on 16 vCPUs (AMD EPYC, Intel Xeon).", "HSE06 band edges of PbSe, at listed points and over the zone, in our DFT code (2 atoms): 9 s on 16 vCPUs (Intel Xeon).", "HSE06 band edges of PbSe over the zone, without and with spin–orbit coupling, each started from r²SCAN, in our DFT code (2 atoms): 41 s on 16 vCPUs (Intel Xeon).", "HSE06 band edges of CdS, at listed points and over the zone, in our DFT code (2 atoms): 10 s on 16 vCPUs (AMD EPYC)."]}